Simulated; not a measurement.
{"formula": "Pt6SnTe2", "space_group": "I4mm", "property": "orbital make-up of the electronic states", "method": {"name": "r²SCAN, with Löwdin's projections of the states", "program": "our DFT code", "known_error": "In our tests on 61 crystals, our DFT code and VASP agreed within 0.05 eV on a centre and 1 point on a share nine times in ten, but another choice of orbitals often changes a share by 10 to 60% of itself, and typically moves a centre by 0.1 eV, or by 0.3 for an early metal's d and 0.7 for a metal's p."}, "notes": ["Our DFT code projects the states on free atoms' orbitals, made orthogonal by Löwdin's method, and our own script averages over energy, so counts and shares are approximate.", "A shell's centre is the mean energy of the middle 80% of its filled states, over all its element's atoms, and its marks are the means around their 10% and 90% points. Its count includes its share of the bonds, so a formally empty shell has one too.", "Energies are from the Fermi level, and states are counted down to −12 eV, or −17 for Sn 5s, Sn 5p, Te 5s and Te 5p. A shell may have gaps between its marks, so its centre is a mean and needn't be a level. Weight in a distant band can pull a mark far out, and the centre too.", "Densities of states are of both spins, and are converged to about 5%, except beside narrow peaks and in dips. Those at the Fermi level are averaged over about 0.1 eV, so beside a steep edge they take in its tail.", "The rest of the states lies in shells that aren't named, such as most elements' outer s, or in no orbital, as between the atoms. Most metals' empty p shells aren't projected on, so their neighbours' counts and shares take in part of that weight.", "These states are calculated without spin–orbit coupling, which would split Pt 5d, Sn 5p and Te 5p."], "structure": {"cell": {"a": 4.072, "c": 20.765}, "sites": [["Pt", "2a", 0, 0, 0], ["Pt", "2a", 0, 0, 0.2974], ["Pt", "4b", 0, 0.5, 0.0952], ["Pt", "4b", 0, 0.5, 0.403], ["Sn", "2a", 0, 0, 0.4964], ["Te", "2a", 0, 0, 0.1758], ["Te", "2a", 0, 0, 0.8126]], "relaxed_in": "r²SCAN", "starting_structure": "a guess, made by putting other elements into another crystal's structure, and relaxing or resizing it with learned potentials"}, "values": {"filled_shells": {"Pt 5d": {"electrons_per_atom": 9.0, "centre_eV": -3.59, "lower_mark_eV": -6.1, "upper_mark_eV": -1.4}, "Sn 5s": {"electrons_per_atom": 1.4, "centre_eV": -8.78, "lower_mark_eV": -10.7, "upper_mark_eV": -1.8}, "Sn 5p": {"electrons_per_atom": 2.5, "centre_eV": -5.46, "lower_mark_eV": -7.8, "upper_mark_eV": -2.1}, "Te 5s": {"electrons_per_atom": 1.8, "centre_eV": -12.8, "lower_mark_eV": -13.8, "upper_mark_eV": -5.5}, "Te 5p": {"electrons_per_atom": 4.0, "centre_eV": -5.02, "lower_mark_eV": -7.5, "upper_mark_eV": -1.2}}, "states_at_the_fermi_level_per_eV_per_atom": 0.32, "mean_states_per_eV_per_atom_in_ranges_from_the_fermi_level": {"−1.5 to 0 eV": 0.57, "−0.3 to 0 eV": 0.4, "0 to 0.3 eV": 0.49, "0 to 1.5 eV": 0.48}, "shares_at_the_fermi_level_percent": {"Pt 5d": 57, "Te 5p": 26, "Sn 5p": 4, "Te 5s": 2, "Sn 5s": 1, "the rest": 10}, "states_at_the_fermi_level_per_eV_per_atom_of_its_element": {"Pt 5d": 0.28, "Sn 5s": 0.033, "Sn 5p": 0.13, "Te 5s": 0.03, "Te 5p": 0.38}}, "ground_state": {"method": "r²SCAN", "program": "our DFT code", "energy_above_hull_meV_per_atom": 116, "magnetic_order": "none"}, "notes_on_the_results": {"notes": ["Within 1.5 eV of the Fermi level the density of states, per eV and atom and averaged over about 0.1 eV, is highest (0.99) at −1.30 eV. Within 1.5 eV of the Fermi level it is lowest (0.32) at the Fermi level."]}, "run_times": {"this_property": ["Our DFT code, r²SCAN single point with density of states (9 atoms, 9×9×9 k-mesh, 17×17×17 k-mesh for the density of states): 40 s on 16 vCPUs (AMD EPYC)."]}}